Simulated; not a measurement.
{"formula": "InAtBr", "space_group": "Cm", "property": "band gap", "method": {"name": "HSE06, without phonons or spin–orbit coupling, but for the values that name the coupling", "program": "dft", "known_error": "We have no test against measurement on compounds of Po or At, and in our tests on 56 of Tl, Pb or Bi, HSE06 without spin–orbit coupling missed the measured gap by 0.5 eV on average, and was usually too wide."}, "notes": ["HSE06's band edges were sought on its k-mesh, at points where the ground state's bands lie at or near their edges, and where its own levels pointed to a narrower gap. So a place that symmetry doesn't fix is usually taken from those bands, and is only rough.", "The change that spin–orbit coupling makes to the gap is from HSE06 made self-consistent with it.", "In our tests on 16 gaps under 4 eV, HSE06 with the coupling was 0.2 eV narrower than measured on average, and it can be 1 eV narrower in an ionic crystal.", "Coordinates of k are in the reciprocal axes of the conventional cell.", "The remaining notes are on the crystal's structure and ground state.", "Nearly all the compounds of At from which the hull is built are copies of like elements' compounds, so a missing competing phase is likelier than usual.", "Spin–orbit coupling, left out unless a result names it, is strong in At. In our r²SCAN tests it raised four astatides' formation energies by 0.2 eV per At atom, lowered KAtF₄'s by as much, and narrowed the astatides' gaps by up to 0.9 eV."], "caution": "The crystal's structure or ground state is in some doubt; see the notes after the results.", "structure": {"cell": {"a": 8.949, "b": 11.138, "c": 6.203, "beta": 128.73}, "sites": [["In", "2a", 0, 0, 0], ["In", "2a", 0.4647, 0, 0.9487], ["At", "4b", 0.1969, 0.212, 0.0804], ["Br", "2a", 0.6441, 0, 0.586], ["Br", "2a", 0.9658, 0, 0.3841]], "relaxed_in": "r²SCAN+rVV10", "starting_structure": "a guess, made by putting other elements into another crystal's structure, with its cell estimated from like compounds, by learned potentials and a fit to DFT's volumes"}, "values": {"band_gap_eV": 2.71, "gap_type": "indirect", "valence_top_at": "zone-boundary point k = (1, 0, −0.5)", "conduction_bottom_at": "near k = (0.5, 0.01, 0)", "least_direct_gap_eV": 3.07, "least_direct_gap_at": "near k = (0.71, 0.14, −0.15)", "band_gap_with_spin_orbit_eV": 2.35, "least_direct_gap_with_spin_orbit_eV": 2.66}, "ground_state": {"method": "r²SCAN+rVV10", "program": "dft", "energy_above_hull_meV_per_atom": 36, "band_gap_eV": 2.27, "band_gap_with_spin_orbit_eV": 1.93, "magnetic_order": "none"}, "notes_on_the_results": {"notes": ["The remaining notes are on the crystal's structure and ground state.", "The crystal's relaxation moved far from the starting structure.", "The crystal's relaxation began in space group P1 with 6 atoms in the primitive cell, and ended within 0.03 Å of the higher symmetry of space group Cm."]}, "run_times": {"this_property": ["HSE06 single point with band energies, 2 runs (6 atoms): 32 s (3×3×3 k-mesh, bands at 5 k-points) and 61 s (45 k-points, bands at 10 k-points) on 16 vCPUs (Intel Xeon).", "HSE06+SOC single point with band energies (6 atoms, 3×3×3 k-mesh, bands at 5 k-points): 9.6 min on 16 vCPUs (Intel Xeon).", "Together these used 3.0 vCPU-hours."]}}